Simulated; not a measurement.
{"formula": "CaSi6N8", "space_group": "Imm2", "property": "phonon spectrum", "method": {"name": "harmonic phonons by finite displacements in r²SCAN", "program": "Our DFT code for the forces and phonopy 4.13 for the interpolation, with our own scripts for the force constants and sums", "known_error": "In our tests of r²SCAN, 11 of 136 crystals with a measured structure had an imaginary mode, and in 7 crystals whose lowest mode was at 20i to 73i cm⁻¹, VASP's lay within 9 cm⁻¹ of it."}, "notes": ["The force constants are from frozen waves at 5 distinct wavevectors, on a superlattice that is at least 9 Å across.", "The LO–TO splitting is from Born charges and ε∞ found by perturbation theory in our DFT code with r²SCAN.", "The optical frequencies at Γ are without the shift of the longitudinal modes.", "The zone's boundary is listed only where a wave doubles the cell.", "The dispersion's lines are in the reciprocal axes of the conventional cell, and run from Γ up to the wave that doubles the primitive cell. A point with * is interpolated, which is least sure for the lowest branches, and can make a real mode imaginary. At ζ = 0 the longitudinal modes have their shift for that direction. On a superlattice under 10 Å across, a low mode with * can be off by half or more, as one was in our test of HfVGe.", "A negative frequency is an imaginary one.", "Wavevectors q are in the reciprocal axes of the conventional cell. After ≡ comes the shortest equivalent one.", "The remaining notes are on the crystal's structure and ground state.", "The gap in r²SCAN is typically 20 to 30% too narrow, by our tests."], "caution": "Some of these results are doubtful; see the notes after them.", "structure": {"cell": {"a": 7.905, "b": 9.228, "c": 4.811}, "sites": [["Ca", "2a", 0, 0, 0], ["Si", "4d", 0, 0.3723, 0.4397], ["Si", "8e", 0.2025, 0.3386, 0.9307], ["N", "4c", 0.2112, 0, 0.3553], ["N", "4d", 0, 0.3154, 0.7854], ["N", "8e", 0.1803, 0.3016, 0.2839]], "relaxed_in": "r²SCAN", "starting_structure": "a guess, made by putting other elements into another crystal's structure, and relaxing or resizing it with learned potentials"}, "values": {"has_imaginary_modes": true, "most_imaginary_frequency_cm-1": -45, "most_imaginary_at": "q = (0, 0, 1) ≡ (0, 1, 0)", "highest_frequency_cm-1": 1164, "optical_frequencies_at_gamma_cm-1": [26, 114, 123, 231, 268, 269, 308, 327, 329, 332, 332, 361, 390, 390, 428, 441, 461, 465, 496, 502, 528, 597, 597, 639, 646, 676, 727, 787, 812, 841, 858, 875, 879, 883, 920, 927, 955, 959, 959, 965, 1066, 1106], "highest_longitudinal_frequency_at_gamma_cm-1": 1164, "frequencies_at_zone_boundary_cm-1": {"q = (0, 0, 1) ≡ (0, 1, 0)": [-45, 76, 123, 137, 142, 205, 222, 243, 263, 270, 272, 303, 304, 335, 384, 411, 423, 438, 448, 467, 479, 493, 526, 532, 543, 609, 623, 635, 685, 749, 798, 823, 853, 862, 864, 864, 886, 895, 935, 945, 946, 1030, 1051, 1052, 1142], "q = (1/2, 0, 1/2)": [45, 103, 104, 191, 202, 223, 233, 248, 261, 284, 298, 316, 318, 327, 347, 368, 383, 411, 416, 433, 469, 486, 542, 546, 556, 582, 637, 678, 679, 766, 789, 844, 854, 858, 865, 889, 890, 912, 953, 959, 987, 1006, 1013, 1076, 1090], "q = (0, 1/2, 1/2)": [49, 70, 104, 144, 197, 226, 229, 245, 273, 285, 303, 327, 334, 337, 352, 378, 389, 409, 418, 440, 450, 461, 512, 554, 595, 607, 629, 663, 665, 762, 795, 853, 857, 859, 860, 883, 887, 917, 948, 963, 987, 1003, 1007, 1072, 1100], "q = (1/2, 1/2, 0)": [51, 102, 123, 136, 151, 195, 199, 215, 237, 264, 271, 312, 353, 372, 390, 394, 402, 411, 428, 459, 464, 507, 511, 563, 590, 604, 619, 658, 660, 762, 767, 820, 842, 865, 869, 895, 904, 923, 927, 935, 959, 995, 1012, 1114, 1120]}, "dispersion_cm-1": {"(ζ, 0, 0)": {"ζ = 0": [0, 0, 0, 26, 123, 151, 231, 268, 270, 308, 327, 329, 332, 353, 361, 390, 390, 428, 442, 461, 465, 502, 506, 528, 597, 597, 639, 647, 676, 739, 787, 812, 841, 858, 879, 883, 920, 927, 955, 959, 959, 965, 1066, 1068, 1106], "ζ = 1/2*": [47, 105, 115, 117, 153, 182, 206, 224, 237, 272, 310, 324, 351, 353, 362, 370, 423, 437, 441, 452, 469, 497, 502, 535, 603, 606, 619, 655, 661, 765, 771, 817, 842, 861, 878, 879, 915, 920, 932, 935, 952, 1014, 1055, 1058, 1127], "ζ = 1": [-45, 76, 123, 137, 142, 205, 222, 243, 263, 270, 272, 303, 304, 335, 384, 411, 423, 438, 448, 467, 479, 493, 526, 532, 543, 609, 623, 635, 685, 749, 798, 823, 853, 862, 864, 864, 886, 895, 935, 945, 946, 1030, 1051, 1052, 1142]}, "(0, ζ, 0)": {"ζ = 0": [0, 0, 0, 103, 114, 123, 231, 268, 269, 313, 327, 329, 332, 333, 361, 390, 400, 428, 441, 461, 483, 496, 502, 528, 597, 623, 639, 646, 679, 727, 787, 830, 841, 858, 875, 879, 883, 921, 927, 959, 959, 965, 1002, 1106, 1164], "ζ = 1/2*": [68, 81, 98, 123, 127, 174, 199, 232, 256, 277, 283, 303, 326, 373, 388, 388, 411, 433, 443, 470, 476, 495, 523, 527, 580, 608, 622, 643, 683, 737, 793, 828, 849, 861, 872, 872, 882, 911, 930, 946, 951, 992, 1030, 1088, 1153], "ζ = 1": [-45, 76, 123, 137, 142, 205, 222, 243, 263, 270, 272, 303, 304, 335, 384, 411, 423, 438, 448, 467, 479, 493, 526, 532, 543, 609, 623, 635, 685, 749, 798, 823, 853, 862, 864, 864, 886, 895, 935, 945, 946, 1030, 1051, 1052, 1142]}, "(0, 0, ζ)": {"ζ = 0": [0, 0, 0, 26, 114, 145, 236, 268, 269, 308, 329, 329, 332, 332, 361, 390, 390, 433, 441, 465, 472, 496, 503, 528, 597, 610, 642, 646, 676, 727, 788, 812, 858, 875, 875, 879, 920, 927, 955, 959, 959, 964, 1039, 1066, 1106], "ζ = 1/2*": [45, 95, 111, 176, 184, 192, 235, 258, 286, 302, 309, 311, 319, 333, 337, 383, 386, 407, 412, 447, 451, 453, 549, 552, 570, 624, 629, 646, 669, 764, 796, 852, 855, 861, 862, 882, 889, 912, 954, 959, 988, 1008, 1010, 1071, 1093], "ζ = 1": [-45, 76, 123, 137, 142, 205, 222, 243, 263, 270, 272, 303, 304, 335, 384, 411, 423, 438, 448, 467, 479, 493, 526, 532, 543, 609, 623, 635, 685, 749, 798, 823, 853, 862, 864, 864, 886, 895, 935, 945, 946, 1030, 1051, 1052, 1142]}}, "density_of_states": {"bin_width_cm-1": 100, "percent_of_modes": [4, 8, 12, 12, 12, 7, 9, 4, 13, 10, 6, 2], "percent_imaginary": "<0.1"}, "mean_frequency_cm-1": null, "zero_point_energy_meV_per_atom": null, "vibrational_entropy_J_per_K_mol_atoms": null, "isochoric_heat_capacity_J_per_K_mol_atoms": null}, "ground_state": {"method": "r²SCAN", "program": "our DFT code", "energy_above_hull_meV_per_atom": 43, "magnetic_order": "none"}, "notes_on_the_results": {"notes": ["There are imaginary modes at 1 of the 5 wavevectors that were calculated. The lowest calculated mode is 45i cm⁻¹ at the zone-boundary point q = (0, 0, 1) ≡ (0, 1, 0). It has 59% of its kinetic energy on N and 41% on Si. N moves furthest. So the crystal would distort at 0 K, unless zero-point motion prevents it. Heat can make such a structure stable, which harmonic phonons can't show.", "The sums over the modes don't count as values, since they need every mode to be real. With every imaginary mode taken as a real one of the same size, the sums over the zone give a mean frequency of 564 cm⁻¹, a zero-point energy of 104.9 meV per atom, and at 298 K an entropy of 12.3 and a heat capacity of 14.3 J/(K·mol of atoms). The lowest gap in the spectrum runs from 694 to 727 cm⁻¹."]}, "run_times": {"this_property": ["Our DFT code, r²SCAN single point, 27 runs (15 atoms, 64 k-points): 9 to 17 s each on 4 vCPUs (AMD EPYC), summing to 5.7 min.", "Our DFT code, r²SCAN single point, 85 runs (30 atoms, 32 k-points): 5 to 11 s each on 16 vCPUs (AMD EPYC), summing to 12 min.", "Our DFT code, r²SCAN DFPT permittivity and Born charges with their ground state (15 atoms, 72 k-points, further k-points of its own for the field's response): 11 s on 16 vCPUs (AMD EPYC).", "phonopy, phonon spectrum and thermal properties from given force constants (15 atoms): 6 s on 4 vCPUs (AMD EPYC).", "phonopy, phonon density of states from given force constants (15 atoms): 3 s on 4 vCPUs (AMD EPYC).", "phonopy, phonon dispersion from given force constants (15 atoms): 2 s on 4 vCPUs (AMD EPYC).", "Together these used 3.6 vCPU-hours."]}}